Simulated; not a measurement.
{"title": "Ordered monolayers of R–C≡CH (R = butyl) on bare Al(111)", "method": "Plane-wave PAW DFT in VASP 6.6.1, at 0 K with no vibrations. rev-vdW-DF2 relaxed the structures, and r²SCAN+rVV10, optB88-vdW and BEEF-vdW are single points on those. The three vdW-DFs use VASP's recommended PAW datasets at 500 eV, and r²SCAN+rVV10 harder ones at 600 eV. The single points have real-space projectors, a dipole correction and on a metal a finer mesh of k-points than the relaxations. Smearing is Gaussian, of 0.15 eV on a metal and otherwise 0.03, and energies are extrapolated to none. At each density, rigid molecules with extended chains were packed from random starts, the learned potential PET-MAD-S with D3 relaxed and varied the best of those, and DFT relaxed the lowest few. The free molecule is the lowest of up to four conformers, with its chain extended.", "known_errors": "This kind of calculation missed our marks against measured monolayers, each of which was compared at its measured density, or else at the one with the lowest energy per molecule. For 33 layers the change of work function was off by 0.5 to 0.6 eV (69 to 87%, by the functional), mostly too negative, which is about as poor as guessing one value. Only 8 of those were measured from a clean face, and there rev-vdW-DF2 was off by 0.4 eV (56%). The tilts of 22 were off by 23° (109%), mostly too large. The thicknesses of 13 were off by 18%, and the densities of 18 by 19%, both mostly too small. The energies are unchecked. A second, harder search of 55 random layers found a packing over 0.1 eV lower for 3 of them, by up to 0.3 eV (16%). It moved their changes of work function, which depend strongly on the packing, by about 0.14 eV (12%) on average, and by up to 1.6 eV. Finer k-points moved 16 layers' energies by at most 0.02 eV (0.3% on average). The layer is a perfect crystal with at most three molecules in its cell, on a flat face. So small a cell can space the heads unevenly, which overstates a layer's crowding. A real layer has disordered chains, domains and pinholes, and may rebuild the face, as thiolates do on Cu, Ag and Au by binding adatoms. The search started from the stated form of the head, with acidic protons free to move, so another form may be lower. No barrier to forming the layer, or to its falling apart, was calculated. The energies leave out the entropy that a gas loses on binding, and any solvent, so they don't by themselves say which density forms. ", "face": {"name": "bare Al(111)", "made": "The slab was cut from the bulk crystal, with 4 atomic layers. The lowest 2 are held at the bulk's places. It keeps the lattice constants of r²SCAN+rVV10, and was relaxed again in each layer's own cell.", "known_error": "This slab is thin: in single points with six more planes, three layers bound 0.05 to 0.14 eV (3 to 4%) more weakly, and their changes of work function were up to 0.1 eV (8%) more negative."}, "molecule": {"formula": "C₆H₁₀", "smiles": "C#CCCCC", "R": "butyl"}, "equation": "R–C≡CH → RCC* + ½ H₂", "notation": "* marks what is on the face, and a negative energy is downhill from the clean face and the gas. A tilt is from the face's normal, and the thickness runs from the clean face's highest atom to each molecule's highest, both other than H, and is averaged over the cell's molecules. The change of work function is that of the vacuum level over the face, against that under the slab.", "layers": [{"molecules_per_nm²": 4.84, "area_per_molecule_Å²": 20.7, "molecules_in_the_cell": 1, "k_points": "10×10", "energy_of_the_equation_per_molecule_eV": {"rev-vdW-DF2": -0.76, "r²SCAN+rVV10": -0.69, "optB88-vdW": -0.94, "BEEF-vdW": -0.59}, "energy_per_area_in_rev-vdW-DF2_eV_per_nm²": -3.7, "change_of_work_function_eV": {"rev-vdW-DF2": -1.39, "r²SCAN+rVV10": -1.52, "optB88-vdW": -1.35, "BEEF-vdW": -1.33}, "work_function_of_the_clean_slab_eV": {"rev-vdW-DF2": 4.3, "r²SCAN+rVV10": 4.21, "optB88-vdW": 4.26, "BEEF-vdW": 4.32}, "tilt_of_each_tail_degrees": [23], "thickness_Å": 7.2, "gauche_bonds_within_the_cell's_tails": 0, "each_molecule's_bonds_to_the_face_Å": ["C–Al 2.01, C–Al 2.35"], "packings_relaxed_with_the_potential": 52, "DFT's_other_packings_above_it_eV_per_molecule": [0.01, 0.01]}, {"molecules_per_nm²": 4.15, "area_per_molecule_Å²": 24.1, "molecules_in_the_cell": 2, "k_points": "6×6", "energy_of_the_equation_per_molecule_eV": {"rev-vdW-DF2": -0.81, "r²SCAN+rVV10": -0.75, "optB88-vdW": -1.01, "BEEF-vdW": -0.62}, "energy_per_area_in_rev-vdW-DF2_eV_per_nm²": -3.4, "change_of_work_function_eV": {"rev-vdW-DF2": -1.16, "r²SCAN+rVV10": -1.26, "optB88-vdW": -1.11, "BEEF-vdW": -1.07}, "work_function_of_the_clean_slab_eV": {"rev-vdW-DF2": 4.24, "r²SCAN+rVV10": 4.17, "optB88-vdW": 4.22, "BEEF-vdW": 4.28}, "tilt_of_each_tail_degrees": [58, 77], "thickness_Å": 5.8, "gauche_bonds_within_the_cell's_tails": 0, "each_molecule's_bonds_to_the_face_Å": ["C–Al 1.95", "C–Al 2.05, C–Al 2.30, C–Al 2.31"], "packings_relaxed_with_the_potential": 76, "DFT's_other_packings_above_it_eV_per_molecule": [0.01, 0.02]}, {"molecules_per_nm²": 3.63, "area_per_molecule_Å²": 27.6, "molecules_in_the_cell": 1, "k_points": "8×8", "energy_of_the_equation_per_molecule_eV": {"rev-vdW-DF2": -0.83, "r²SCAN+rVV10": -0.82, "optB88-vdW": -0.98, "BEEF-vdW": -0.62}, "energy_per_area_in_rev-vdW-DF2_eV_per_nm²": -3.0, "change_of_work_function_eV": {"rev-vdW-DF2": -1.12, "r²SCAN+rVV10": -1.22, "optB88-vdW": -1.07, "BEEF-vdW": -1.06}, "work_function_of_the_clean_slab_eV": {"rev-vdW-DF2": 4.25, "r²SCAN+rVV10": 4.17, "optB88-vdW": 4.22, "BEEF-vdW": 4.29}, "tilt_of_each_tail_degrees": [59], "thickness_Å": 5.5, "gauche_bonds_within_the_cell's_tails": 0, "each_molecule's_bonds_to_the_face_Å": ["C–Al 2.01, C–Al 2.35"], "packings_relaxed_with_the_potential": 57, "DFT's_other_packings_above_it_eV_per_molecule": [0.0, 0.15]}], "between_the_densities": {"molecules_per_nm²_with_the_lowest_energy_per_molecule": {"rev-vdW-DF2": 3.63, "r²SCAN+rVV10": 3.63, "optB88-vdW": 4.15, "BEEF-vdW": 3.63}, "one_density_is_within_0.05_eV_of_the_lowest_in_every_method": true, "energy_of_each_added_molecule_eV": {"from 3.63 to 4.15 per nm²": {"rev-vdW-DF2": -0.7, "r²SCAN+rVV10": -0.2, "optB88-vdW": -1.2, "BEEF-vdW": -0.6}, "from 4.15 to 4.84 per nm²": {"rev-vdW-DF2": -0.5, "r²SCAN+rVV10": -0.4, "optB88-vdW": -0.5, "BEEF-vdW": -0.4}}, "note": "An added molecule's energy is a small difference between two layers, which magnifies their errors several times."}, "structure_of_one_layer": {"molecules_per_nm²": 4.84, "cell_Å": [[-4.23, -2.442, 0.0], [0.0, -4.885, 0.0], [0.0, 0.0, 36.0]], "atoms_Å": ["Al -2.82 -3.26 1.00 held", "Al -1.41 -4.07 3.30 held", "Al -0.02 0.05 5.65", "Al -2.89 -3.09 7.92", "Al -1.41 -0.81 1.00 held", "Al 0.00 -1.63 3.30 held", "Al -2.82 -4.90 5.89", "Al -1.44 -0.65 8.38", "Al 0.00 -3.26 1.00 held", "Al -2.82 -1.63 3.30 held", "Al -1.40 -2.39 5.68", "Al -0.09 -3.10 8.22", "C 1.52 -3.10 9.93", "C 0.57 -3.12 10.73", "C -0.49 -3.09 11.74", "C -0.10 -2.26 12.98", "C -1.17 -2.31 14.06", "C -0.78 -1.53 15.31", "H -0.75 -4.12 12.04", "H -1.41 -2.66 11.29", "H 0.86 -2.63 13.38", "H 0.09 -1.22 12.67", "H -2.12 -1.91 13.65", "H -1.37 -3.36 14.32", "H -0.60 -0.47 15.08", "H 0.14 -1.93 15.76", "H -1.57 -1.57 16.08"]}, "run_times": ["rev-vdW-DF2 relaxation of a molecule in VASP, with the learned potential PET-MAD-S choosing the steps (16 atoms): 193 s on 32 vCPUs (AMD EPYC).", "single points of a molecule in VASP, in rev-vdW-DF2, optB88-vdW, BEEF-vdW (16 atoms): 269 s on 32 vCPUs (AMD EPYC).", "single points of a molecule in VASP, in r²SCAN+rVV10 (16 atoms): 218 s on 32 vCPUs (AMD EPYC).", "rev-vdW-DF2 relaxation of a molecule in VASP, with the learned potential PET-MAD-S choosing the steps (2 atoms): 160 s on 8 vCPUs (AMD EPYC).", "single points of a molecule in VASP, in rev-vdW-DF2, optB88-vdW, BEEF-vdW (2 atoms): 206 s on 8 vCPUs (AMD EPYC).", "single points of a molecule in VASP, in r²SCAN+rVV10 (2 atoms): 183 s on 8 vCPUs (AMD EPYC).", "search over packings with the learned potential PET-MAD-S and D3, 2 runs (27 to 31 atoms): 179 to 191 s each on 16 vCPUs (AMD EPYC).", "rev-vdW-DF2 relaxation in VASP, with the learned potential PET-MAD-S choosing the steps, 14 runs (12 to 31 atoms): 369 to 1,703 s each on 16 vCPUs (AMD EPYC, Intel Xeon).", "single points in VASP, in rev-vdW-DF2, optB88-vdW, BEEF-vdW, 8 runs (12 to 31 atoms): 394 to 1,048 s each on 16 vCPUs (AMD EPYC).", "single points in VASP, in r²SCAN+rVV10, 6 runs (12 to 58 atoms): 702 to 1,695 s each on 32 vCPUs (AMD EPYC, Intel Xeon).", "single points in VASP, in rev-vdW-DF2, with spin, 2 runs (27 to 31 atoms): 280 to 464 s each on 16 vCPUs (AMD EPYC, Intel Xeon).", "search over packings with the learned potential PET-MAD-S and D3 (58 atoms): 249 s on 32 vCPUs (Intel Xeon).", "rev-vdW-DF2 relaxation in VASP, with the learned potential PET-MAD-S choosing the steps, 3 runs (58 atoms): 1,103 to 3,552 s each on 32 vCPUs (AMD EPYC).", "single points in VASP, in rev-vdW-DF2, optB88-vdW, BEEF-vdW, 2 runs (58 atoms): 1,142 to 1,311 s each on 32 vCPUs (AMD EPYC, Intel Xeon).", "single points in VASP, in rev-vdW-DF2, with spin (58 atoms): 579 s on 32 vCPUs (AMD EPYC)."]}